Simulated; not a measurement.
{"formula": "CoV4S8", "space_group": "P6_3/mmc", "property": "altermagnetism and spin splitting", "method": {"name": "r²SCAN", "program": "dft", "known_error": "Its classing of a given order agreed with a second analysis for all 137 antiferromagnets in our tests, so it is as sure as the calculated order and structure."}, "notes": ["The remaining notes are on the crystal's structure and ground state.", "r²SCAN can give a metal moments that are too large, or that the real one lacks, and can choose the wrong order."], "caution": "Some of these results are doubtful; see the notes after them.", "values": {"is_altermagnet": false, "largest_spin_moment_within_a_sphere_μB": 2.13, "best_other_order_less_best_altermagnet_meV_per_magnetic_atom": -1.0}, "structure": {"cell": {"a": 6.413, "c": 11.809}, "sites": [["Co", "2a", 0, 0, 0], ["V", "2b", 0, 0, 0.25], ["V", "6h", 0.4937, 0.9874, 0.25], ["S", "4f", "1/3", "2/3", 0.1233], ["S", "12k", 0.1666, 0.3332, 0.627]], "relaxed_in": "r²SCAN", "starting_structure": "a guess, made by putting other elements into another crystal's structure, and relaxing or resizing it with learned potentials"}, "ground_state": {"method": "r²SCAN", "program": "dft", "energy_above_hull_meV_per_atom": 42, "magnetic_order": "antiferromagnetic", "kind_of_order_is_decided_in_this_method": false}, "notes_on_the_results": {"notes": ["In the calculated order, spins are opposed in all of the Co–V1 pairs at 2.95 Å and in none of the V2–V2 pairs at 3.09 Å. An element's sites are numbered as they come in the structure. The real crystal's pattern can be another.", "It isn't an altermagnet, since a translation takes one spin's atoms to the other's, which makes the two spins' bands the same at every k-point. Of the orders that were searched, the best altermagnet lies within 4 meV per magnetic atom of it, which is too close to rank. That compares the best order of each sort on the structure and k-points of the search's rougher runs, and so leaves out what each gains by relaxing.", "The remaining notes are on the crystal's structure and ground state.", "Another structure of this formula, one built by analogy in space group P-1, lies 21 meV per atom below the crystal.", "The magnetic order is undecided, since the lowest states are too close to rank with confidence.", "In its magnetic order, a distortion shifts atoms by up to 0.06 Å, which is averaged out in the structure that is given.", "The ground state's bands, in r²SCAN, touch or overlap only slightly, and that functional can close a real gap."]}}